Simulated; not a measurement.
{"formula": "LaY7O12", "space_group": "I2_12_12_1", "property": "Bader charges", "method": {"name": "r²SCAN, with Bader's analysis of the density", "program": "our DFT code", "known_error": "In our tests on over 100 crystals, our DFT code's and VASP's mean charges of an element differed by 0.01 e in the median, and by about 0.3 e at most, in perchlorates, where our DFT code's match a calculation with all the electrons."}, "notes": ["A Bader charge is not an oxidation state: in a salt it's usually smaller, and in an alloy it also counts how the atoms share the space.", "Our own script averages the atoms' charges, and gives any maximum of the density on a bond between two like atoms of a non-metal or metalloid to those atoms.", "The remaining notes are on the crystal's structure and ground state.", "The gap in r²SCAN is typically 20 to 30% too narrow, by our tests."], "structure": {"cell": {"a": 10.697, "b": 10.707, "c": 10.721}, "sites": [["La", "4c", 0, 0.25, 0.2214], ["Y", "4a", 0.2852, 0, 0.25], ["Y", "4a", 0.7786, 0, 0.25], ["Y", "4b", 0.25, 0.214, 0], ["Y", "4b", 0.25, 0.7178, 0], ["Y", "4c", 0, 0.25, 0.7172], ["Y", "8d", 0.0025, 0.4989, 0.9955], ["O", "8d", 0.0977, 0.141, 0.869], ["O", "8d", 0.104, 0.3658, 0.3765], ["O", "8d", 0.1289, 0.4001, 0.6432], ["O", "8d", 0.1335, 0.0897, 0.134], ["O", "8d", 0.1394, 0.1305, 0.5988], ["O", "8d", 0.146, 0.3711, 0.0971]], "relaxed_in": "r²SCAN", "starting_structure": "a guess, made by putting other elements into another crystal's structure, and relaxing or resizing it with learned potentials"}, "values": {"mean_charges_e": {"La": 2.09, "Y": 2.21, "O": -1.46}, "mean_basin_volumes_Å3": {"La": 19.2, "Y": 13.0, "O": 16.4}}, "ground_state": {"method": "r²SCAN", "program": "our DFT code", "energy_above_hull_meV_per_atom": 13, "magnetic_order": "none"}, "run_times": {"this_property": ["Our DFT code, r²SCAN single point with Bader charges (40 atoms, 72 k-points): 26 s on 16 vCPUs (AMD EPYC)."]}}